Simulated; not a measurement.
{"formula": "ZrP2S8", "space_group": "P-4n2", "property": "surface energy and band edges", "of": {"face": "(1 0 1)", "terminations": ["2 S, with S at 0.26 Å beneath it as cut", "P, with S at 0.16 Å and S at 1.29 Å beneath it as cut"]}, "method": {"name": "r²SCAN+rVV10 on a slab", "program": "dft"}, "notes": ["The cut breaks 2.2 P–S (2.11 to 2.13 Å) bonds per nm², for the two new faces together.", "The slab's two sides differ, so its energy and stress are their means, and any pair of numbers is in the order of the terminations.", "The slab is bare and stoichiometric. A learned potential (PET-OMat) chose its cut.", "The remaining notes are on the crystal's structure and ground state.", "The gap in r²SCAN+rVV10 is typically 20 to 30% too narrow, by our tests."], "caution": "Some of these results are doubtful; see the notes after them.", "values": {"mean_surface_energy_J_per_m2": null, "ionisation_energy_eV": null, "electron_affinity_eV": null}, "structure": {"cell": {"a": 12.437, "c": 7.184}, "sites": [["Zr", "4f", 0.0958, 0.4042, 0.25], ["P", "8i", 0.0743, 0.168, 0.0764], ["S", "8i", 0.0055, 0.7834, 0.3007], ["S", "8i", 0.0197, 0.8572, 0.8359], ["S", "8i", 0.0567, 0.5606, 0.4906], ["S", "8i", 0.1848, 0.2746, -0.0044]], "relaxed_in": "r²SCAN+rVV10", "starting_structure": "a guess, made by putting other elements into another crystal's structure, and relaxing or resizing it with learned potentials", "slab": {"atoms": 132, "thickness_A": 18.7, "surface_cell": {"a": 12.44, "b": 14.36, "gamma": 90.0}}}, "ground_state": {"method": "r²SCAN+rVV10", "program": "dft", "energy_above_hull_meV_per_atom": 3, "magnetic_order": "none"}, "notes_on_the_results": {"notes": ["As cut, the slab has an electric field inside, from a polar cut or from charge that passes between its sides, and it wasn't relaxed. Another termination of this face needn't have one. Such a field tilts a slab's levels, and makes its energy depend on its thickness. So its figures are unreliable, and none is given as a value."], "on_the_method": {"known_error": "None applies, since it gives no value."}}, "run_times": {"this_property": ["The learned potential PET-OMat, first guess at the structure, which DFT may not use (44 atoms): 18 s on 4 vCPUs (AMD EPYC).", "The learned potential PET-OMat, screening and relaxations of candidate slabs, 4 runs: from 2.5 min (at most 128 atoms, 1 face) to 11 min (at most 200 atoms, 6 faces) on 16 vCPUs (AMD EPYC), summing to 25 min.", "r²SCAN+rVV10 single point, 17 runs: from 13 s (44 atoms, 16 k-points) to 6.4 min (132 atoms, 20 k-points, cell with vacuum) on 16 vCPUs, summing to 21 min.", "r²SCAN+rVV10 single point (44 atoms, 12 k-points): 52 s on 4 vCPUs (Intel Xeon).", "r²SCAN+rVV10 relaxation in a fixed cell, 8 runs (cell with vacuum): from 45 s (44 atoms, 6 k-points, 7 steps) to 3.2 min (88 atoms, 4 k-points, 9 steps) on 16 vCPUs (Intel Xeon), summing to 15 min.", "r²SCAN+rVV10 single point with band energies, 3 runs (132 atoms, 4 k-points, cell with vacuum): from 3.6 min (bands at 8 k-points) to 4.8 min (bands at 12 k-points) on 16 vCPUs (Intel Xeon), summing to 12 min.", "r²SCAN+rVV10 single point with band energies (44 atoms, 8 k-points, bands at 1 k-point): 34 s on 4 vCPUs (Intel Xeon).", "HSE06 single point (44 atoms, 4 k-points): 28 s on 32 vCPUs (Intel Xeon).", "HSE06 single point, 3 runs (88 atoms, 1 k-point, cell with vacuum): 65 s to 1.7 min each on 16 vCPUs (Intel Xeon), summing to 4.2 min.", "Together these used 21 vCPU-hours.", "These runs were for 6 cuts of its faces together."]}}